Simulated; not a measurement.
{"property": "local vibrational modes of a defect", "host": "Hf₀.₅Zr₀.₅O₂ in hafnia's polar orthorhombic form, with Hf and Zr in alternate (001) planes", "formula": "HfZrO4", "defect": "Si on a site of Hf paired with a vacancy of O", "symbol": "Si_Hf–v_O", "charge": "-1", "space_group_of_the_host": "Pc", "series": ["Local modes of Si on a site of Hf paired with another defect, in Hf₀.₅Zr₀.₅O₂ in hafnia's polar orthorhombic form, with Hf and Zr in alternate (001) planes", "Local modes of Si_Hf–v_O in Hf₀.₅Zr₀.₅O₂ in hafnia's polar orthorhombic form, with Hf and Zr in alternate (001) planes, by charge", "Local modes of Si_Hf–v_O(-1) across hosts"], "method": "Every value is calculated by DFT, and not measured, in the plane-wave PAW program VASP 6.6.1, and is in the meta-GGA r²SCAN unless it's under another method's name. The cell has 96 sites, on the lattice of r²SCAN in our DFT code, with one mean-value k-point, a cutoff of 500 eV and the PAW files Hf_sv_GW, O_GW_new, Si and Zr_sv_GW. Its charge has a uniform background, and its forces no correction for that. Each run began with a rough one in PBEsol, from neutral atoms, whose mismatch in charge can set off a BRMIX warning there. The form and spin that it starts from were the lowest at this charge in HSE06, in a search of many sites, shapes and spins in our DFT code, on an earlier build, in which this charge is stable for some Fermi levels. That leaves out states whose carrier spreads into the host's bands. Such a search misses a lower form in about 4% of cases. r²SCAN relaxed that start, and moved the light atom (Si#1) by ±0.02 Å along three axes. The other force constants began as the perfect supercell's in r²SCAN, with guessed springs for new bonds. Those that a local mode needs were then calculated, by further moves along it, until at least 95% of it lay along calculated moves. That analysis is by our own code. To compare methods, the screened hybrid HSE06 and the GGAs PBEsol and RPBE were each set to relax the defect in that cell, and to move one light atom there along its stiffest axis. All keep that one lattice. Each method's own would change its values. There is no dispersion term, spin–orbit coupling, temperature or zero-point expansion of the lattice.", "lab_check": "For modes of heavier atoms, r²SCAN passed a check against 45 measured lines in semiconductors, with none in an oxide. It found no mode for one. Its harmonic values of the rest were 2.0% off on average and 9% at worst, and its changes between defects in one host were 8% off, with the right sign in 269 of the 270 that were over 3%. HSE06 was about 2% off, and PBEsol and RPBE 3 to 4% too low. Over both H and heavier atoms, 45 isotope shifts were 4.6% off. Most of the measured lines were read in abstracts, reviews and tables, and no mode in a gap of the host's bands was among them.", "known_error": "In 95 defects in oxides, nitrides and other crystals with wide gaps, a cell of about twice this size changed local modes by 0.5% on average and 2.6% at most, but for one that relaxed otherwise. A 2×2×2 k-mesh changed those of about 120 defects by 0.2% on average and 3% at most. Harder PAW files at 950 eV changed 115 defects' modes by 0.5% on average and 7% at most. Moving every atom changed three defects' by at most 0.2%. A mode near a band's edge can count as local in one cell and not in another, and one can be missed if it's weakly localised, above all in a gap, or if it lies mostly on a displaced neighbour. Under 1,000 cm⁻¹ HSE06's values, which come from its forces, are now and then rough. ", "definitions": "A local mode here lies outside the perfect crystal's phonon bands (over 1% above their top, or in a gap and 2.5% clear of them), and has at least 30% of its kinetic energy on the light atoms and their neighbours. The defect's other atoms may have modes of their own, which are given apart, and only where they were calculated and lie over 2% above the bands. The point group is that of the atoms within about 3 Å of the defect, to 0.05 Å. Modes that it makes degenerate are given as one, at their mean, since the cell's shape and its k-points can split them, and can lower the point group too. Wavenumbers are harmonic unless they're called anharmonic, and are for each element's commonest isotope. Whether a mode shows in infrared absorption or Raman scattering isn't calculated. A light atom's force constants and own wavenumbers are with every other atom held, along its three principal axes, and aren't lines of a spectrum. Its quartiles are those of the wavenumbers among which its kinetic energy along that axis is shared once all atoms move. Inside the host's bands these are rough, since they rest mostly on the perfect crystal's force constants, and are no sharp lines. A small v is a vacancy.", "notes": ["In the search this charge was stable over less than 0.15 eV of Fermi levels in HSE06, so it may not occur in equilibrium."], "structure_in_r²SCAN": {"shape": "One Si lies 0.89 Å from a 7-fold site of Hf, with 2 O at 1.72 to 1.73 Å. A 3-fold site of O is empty, 1.48 Å from the Si.", "point_group": "C1", "atoms_Å": {"Si#1": "0.000 0.000 0.000", "O#2": "0.443 0.120 1.653", "O#3": "1.561 0.195 -0.720"}, "largest_force_left_eV/Å": 0.005}, "electrons_in_r²SCAN": {"net_spin_μB": 1, "moments_in_the_atoms'_spheres_μB": {"Si#1": 0.22}, "least_gap_within_one_spin_at_the_k_point_eV": 1.15, "energies_of_other_net_spins_above_it_unrelaxed_eV": {"3 μB": 3.17}}, "top_of_the_host's_phonon_bands_in_r²SCAN": "784 cm⁻¹, from the force constants of a perfect cell of 144 sites. Those lack the long-range field of the longest longitudinal optical waves, which may lie higher, or in a gap. Without that field a gap among the optical bands can also close, and a mode in it then isn't listed.", "local_modes": "In r²SCAN none was found about Si#1, whose motion is shared among the host's own modes, or only weakly localised.", "light_atoms_in_r²SCAN": [{"atom": "Si#1", "neighbours_Å": {"O#2": 1.716, "O#3": 1.73}, "angle_between_them_°": 99, "principal_axes": [{"axis": "0.26 -0.01 0.97", "force_constant_eV/Å²": 20.7, "own_wavenumber_cm⁻¹": 448, "quartiles_cm⁻¹": [180, 330, 640]}, {"axis": "-0.96 -0.08 0.26", "force_constant_eV/Å²": 18.6, "own_wavenumber_cm⁻¹": 425, "quartiles_cm⁻¹": [230, 350, 520]}, {"axis": "-0.07 1.00 0.03", "force_constant_eV/Å²": 4.17, "own_wavenumber_cm⁻¹": 201, "quartiles_cm⁻¹": [160, 190, 210]}]}], "own_wavenumber_of_Si#1_along_its_stiffest_axis": {"by_method_cm⁻¹": {"r²SCAN": 448, "HSE06": 448, "PBEsol": 423, "RPBE": 430}, "methods'_range_as_%_of_their_mean": 5.9}, "bonds_by_method_Å": {"mean from Si#1 to O#2 and O#3": {"r²SCAN": 1.723, "HSE06": 1.723, "PBEsol": 1.743, "RPBE": 1.743}}, "host_crystal": {"primitive_cell_Å": ["0.0000 5.0511 0.0000", "-0.0077 0.0000 5.0781", "5.2654 0.0000 -0.0080"], "supercell_matrices": {"96 sites": [[0, 0, 2], [1, 2, 0], [-2, 0, 1]]}}, "run_times": ["r²SCAN relaxation, force constants and local modes, in VASP, in the small cell (95 atoms): 10,693 s on 16 vCPUs (Intel Xeon).", "HSE06 relaxation and displacements, in VASP, in the small cell (95 atoms): 14,599 s on 32 vCPUs (Intel Xeon).", "PBEsol relaxation and displacements, in VASP, in the small cell (95 atoms): 3,620 s on 16 vCPUs (AMD EPYC).", "RPBE relaxation and displacements, in VASP, in the small cell (95 atoms): 2,650 s on 16 vCPUs (Intel Xeon).", "r²SCAN single point at another spin, in VASP, in the small cell (95 atoms): 406 s on 16 vCPUs (Intel Xeon)."]}